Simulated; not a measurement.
{"formula": "BaZnSb2", "space_group": "Pnma", "property": "plasma frequency and Fermi velocity", "method": {"name": "r²SCAN+rVV10", "program": "The DFT code and BoltzTraP2 26.3.1", "known_error": "In our tests on 28 metals, its plasma frequencies missed the measured ones by 13% in the median and were mostly too high, most of all in the magnets Fe and FeSn, at 1.7 and 2.6 times the measured."}, "notes": ["BoltzTraP2 interpolated the bands from 3872 irreducible k-points. The sums over the Fermi surface are at 300 K, without spin–orbit coupling. The plasma frequency is Drude's, unscreened. All electrons are taken to have one mean free path λ, which isn't calculated. Correlations that make electrons heavier are left out."], "caution": "Some of these results are doubtful; see the notes after them.", "values": {"plasma_frequency_eV": 0.92, "rms_fermi_velocity_1e5_m_per_s": 3.67, "resistivity_times_mean_free_path_1e-16_ohm_m2": 268, "lowest_plasma_frequency_eV": 0.64, "highest_plasma_frequency_eV": 1.13, "resistivity_times_mean_free_path_along_best_axis_1e-16_ohm_m2": 235, "resistivity_times_mean_free_path_along_worst_axis_1e-16_ohm_m2": 312}, "structure": {"cell": {"a": 23.823, "b": 4.45, "c": 4.532}, "sites": [["Ba", "4c", 0.1178, 0.25, 0.2214], ["Zn", "4c", 0.2502, 0.25, 0.7201], ["Sb", "4c", 0.0017, 0.25, 0.71], ["Sb", "4c", 0.3167, 0.25, 0.2199]], "relaxed_in": "r²SCAN+rVV10", "starting_structure": "a guess, made by putting other elements into another crystal's structure, and relaxing or resizing it with learned potentials"}, "ground_state": {"method": "r²SCAN+rVV10", "program": "dft", "energy_above_hull_meV_per_atom": 0, "magnetic_order": "none"}, "notes_on_the_results": {"notes": ["The plasma frequency is 1.13 eV along b, 0.92 along c and 0.64 along a, with a root mean square of 0.92. On their own k-mesh, these sums have 0.072 states per eV and atom at the Fermi level.", "The resistivity times λ is 235 × 10⁻¹⁶ Ω m² along b, 267 along c and 312 along a, with a harmonic mean of 268.", "In this method it has few carriers, whose number rests on a slight overlap of the bands, so these figures are only rough."]}, "run_times": {"this_property": ["r²SCAN+rVV10 single point with band energies, 13 runs (16 atoms, 98 k-points): from 14 s (bands at 45 k-points) to 2.6 min (bands at 1,488 k-points) on 16 vCPUs (AMD EPYC), summing to 18 min.", "BoltzTraP2, band interpolation and Boltzmann transport, 5 runs (16 atoms, 6 bands): from 3 s (45 irreducible k-points) to 12 s (1,488 irreducible k-points) on 4 vCPUs (Intel Xeon), summing to 26 s.", "BoltzTraP2, band interpolation and Boltzmann transport (16 atoms, 6 bands, 3,872 irreducible k-points): 43 s on 32 vCPUs (AMD EPYC).", "Together these used 5.1 vCPU-hours."]}}